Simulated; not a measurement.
{"property": "wetting of a surface by a metal: the energies of its first pseudomorphic layers", "metal": "Pt", "substrate": "V(110)", "series": ["Whole layers on V(110), by the metal", "Whole layers of Pt, by the substrate"], "slab": "The slab was cut from the bulk crystal, and its lowest 2 atoms are held. Its cell has 8 atoms.", "method": "Plane-wave PAW DFT, with a dipole correction, a 18×16 k-mesh and 0.15 eV of Gaussian smearing, from which the energies are extrapolated to none. r²SCAN+rVV10 (cutoff 570 eV) chose the structures. PBEsol (420 eV), rev-vdW-DF2 (420 eV) and RPBE (420 eV) relaxed those again wherever they give a value, with no wider search. Each of these has its own lattice constant. In the DFT code each final energy had a search for lower electronic states with collinear spins, which doesn't try every magnetic order. There is no spin–orbit, zero-point or thermal term, and no vibrations were calculated. The free atom is in each method's lowest state, which needn't be the real atom's.", "search": "Each layer has one atom in the face's smallest cell. It was relaxed from each deep hollow of the best stack so far. The stacks of two and three were also built whole on the clean slab, with each layer in either of its two deepest places, and relaxed. Each method then relaxed the best again from a shifted start with no symmetry, while the other places may be saddles. The buried layer began as the first, with its atom and the substrate's top one swapped. The face's smallest cell allows nothing with a longer period, such as a slightly denser or looser layer, a dislocation, a ripple, or an alloy or antiferromagnetic order within a layer, any of which could lie lower. The clean face is unreconstructed too, which favours wetting where the real one reconstructs.", "definitions": "A layer's energy is the best stack's with it less the best without it, for each atom, over the unstrained bulk metal. If the first is negative, a whole layer is lower than large islands on this bare surface, so the metal wets it in equilibrium. If it's positive, this pseudomorphic layer alone doesn't wet.", "known_errors": "This method missed our own mark against measurements. In r²SCAN+rVV10 the first layer's sign gave the observed growth in 29 of 35 pairs, and wrongly said 'wets' in 1 and 'does not wet' in 5, while guessing that metals alone are wetted gets 29. Most of the latter misses are cobalt's. Real growth needn't be in equilibrium, and no nitride or carbide was among those pairs. On twelve of their own faces, metals' layers, which should be zero, were within 0.04 eV of it (about 1% of their cohesive energies). The smallest cell can hold a layer that isn't stable. ", "doubts": ["Some of these results are doubtful; see the notes after them."], "layers'_energies_over_the_bulk_metal_eV": {"layer 1": {"r²SCAN+rVV10": -1.13, "PBEsol": -1.01, "rev-vdW-DF2": -1.0, "RPBE": -1.11}, "layer 2": {"r²SCAN+rVV10": 0.27, "PBEsol": 0.28, "rev-vdW-DF2": 0.27, "RPBE": 0.24}, "layer 3": {"r²SCAN+rVV10": 0.34, "PBEsol": 0.35, "rev-vdW-DF2": 0.35, "RPBE": 0.3}}, "agreement_on_the_sign": {"layer 1": "all 4 methods agree", "layer 2": "all 4 methods agree", "layer 3": "all 4 methods agree"}, "first_layer's_change_of_the_surface_energy_J_per_m2": {"r²SCAN+rVV10": -2.89, "PBEsol": -2.62, "rev-vdW-DF2": -2.56, "RPBE": -2.77}, "first_layer's_binding_against_free_atoms_eV": {"r²SCAN+rVV10": 7.24, "PBEsol": 7.43, "rev-vdW-DF2": 6.91, "RPBE": 5.94}, "first_layer_buried_under_the_substrate's_top_layer_over_lying_on_it_eV": {"r²SCAN+rVV10": 0.71, "PBEsol": 0.7, "rev-vdW-DF2": 0.7, "RPBE": 0.76}, "free_atom's_unpaired_electrons": {"r²SCAN+rVV10": 2.0, "PBEsol": 2.0, "rev-vdW-DF2": 2.0, "RPBE": 2.0}, "bulk_metal_cohesive_energy_eV": {"r²SCAN+rVV10": 6.11, "PBEsol": 6.41, "rev-vdW-DF2": 5.9, "RPBE": 4.83}, "in_r²SCAN+rVV10": {"surface_cell_ang": [[2.577, 0.0], [1.718, 2.429]], "bulk_metal": "fcc, with a = 3.926 Å", "principal_strains_of_the_layers_percent": {"against its own fcc (111)": [7.2, -12.5], "against bcc (110) at the same volume per atom": [-4.5, -4.5]}, "clean_slab": {"work_function_eV": 4.67}, "with 1 layer": {"neighbours_beneath_from_the_first_layer_up": ["2 V at 2.61 Å and 1 V at 2.65 Å"], "bader_charges_from_the_first_layer_up_e": [-0.49], "Hirshfeld_moments_from_the_first_layer_up_muB": [0.0], "top_layer's_d_band_centre_within_-10_to_8_eV_of_the_Fermi_level_eV": -3.22, "work_function_eV": 4.56, "atoms_ang": ["V 0.000 0.000 2.000", "V 0.859 1.215 4.104", "V 0.002 0.001 6.195", "V 0.864 1.219 8.301", "V 0.006 0.008 10.399", "V 0.868 1.221 12.519", "V 0.012 0.003 14.599", "V 0.863 1.221 16.685", "Pt 2.108 2.161 18.776"]}, "with 2 layers": {"neighbours_beneath_from_the_first_layer_up": ["2 V at 2.58 Å and 1 V at 2.68 Å", "1 Pt at 2.84 Å, 1 Pt at 2.89 Å and 1 Pt at 2.91 Å"], "top_layer's_other_places_over_this_one_eV": {"1 Pt at 2.86 Å, 1 Pt at 2.87 Å and 1 Pt at 2.89 Å, and straight above V at a depth of 4.48 Å": 0.0}, "bader_charges_from_the_first_layer_up_e": [-0.42, -0.09], "Hirshfeld_moments_from_the_first_layer_up_muB": [0.0, 0.0], "top_layer's_d_band_centre_within_-10_to_8_eV_of_the_Fermi_level_eV": -2.34, "work_function_eV": 5.93, "atoms_ang": ["V 0.000 0.000 2.000", "V 0.859 1.215 4.104", "V -0.001 -0.001 6.198", "V 0.854 1.212 8.301", "V -0.012 -0.004 10.407", "V 0.848 1.204 12.525", "V 0.003 -0.022 14.599", "V 0.881 1.178 16.680", "Pt 2.074 2.157 18.752", "Pt 3.423 3.006 21.166"]}, "with 3 layers": {"neighbours_beneath_from_the_first_layer_up": ["2 V at 2.61 Å and 1 V at 2.70 Å", "1 Pt at 2.80 Å and 2 Pt at 2.88 Å", "1 Pt at 2.77 Å and 2 Pt at 2.82 Å"], "top_layer's_other_places_over_this_one_eV": {"1 Pt at 2.72 Å and 1 Pt at 2.73 Å, and straight above Pt at a depth of 4.83 Å": 0.01}, "bader_charges_from_the_first_layer_up_e": [-0.45, -0.01, -0.04], "Hirshfeld_moments_from_the_first_layer_up_muB": [0.0, 0.0, 0.0], "top_layer's_d_band_centre_within_-10_to_8_eV_of_the_Fermi_level_eV": -2.52, "work_function_eV": 5.85, "atoms_ang": ["V 0.000 0.000 2.000", "V 0.859 1.215 4.104", "V 0.001 0.001 6.197", "V 0.861 1.220 8.301", "V 0.000 0.011 10.404", "V 0.862 1.228 12.524", "V 0.013 0.009 14.598", "V 0.890 1.212 16.673", "Pt 2.083 2.191 18.777", "Pt 3.461 3.034 21.160", "Pt 4.798 3.912 23.479"]}, "with the buried layer": {"top_atoms_ang": ["V 0.862 1.229 12.508", "V -0.008 0.023 14.542", "Pt 0.636 1.390 16.724", "V 1.880 2.333 18.885"]}}, "notes_on_the_results": {"doubts": ["The program questioned the state or energy of the stack of 3 in r²SCAN+rVV10 (unconfirmed_state), the clean slab in r²SCAN+rVV10 (unconfirmed_state), the free atom in PBEsol (fractionally_occupied_shell) and the free atom in rev-vdW-DF2 (fractionally_occupied_shell).", "The clean slab is magnetic in r²SCAN+rVV10, which may be an artefact, and the energies there include whatever of that magnetism the metal quenches."]}, "run_times": ["r²SCAN+rVV10 relaxation of a bulk metal in the DFT code, 2 runs (1 atoms): 10 s each on 8 vCPUs (AMD EPYC).", "r²SCAN+rVV10 relaxation of a clean slab (8 atoms): 446 s on 16 vCPUs (AMD EPYC).", "r²SCAN+rVV10 relaxation of whole layers, with the search for lower states, in the DFT code, 22 runs (9 to 11 atoms): 1,086 to 4,452 s each on 8 vCPUs (AMD EPYC, AMD EPYC 9755, Intel Xeon).", "r²SCAN+rVV10 relaxation of whole layers from a shifted start, with no symmetry, in the DFT code, 5 runs (9 to 11 atoms): 212 to 418 s each on 8 vCPUs (AMD EPYC).", "PBEsol relaxation of a bulk metal in the DFT code, 2 runs (1 atoms): 7 to 11 s each on 8 vCPUs (AMD EPYC).", "PBEsol relaxation of a clean slab (8 atoms): 26 s on 16 vCPUs (AMD EPYC).", "PBEsol relaxation of whole layers, with the search for lower states, in the DFT code, 4 runs (9 to 11 atoms): 176 to 308 s each on 8 vCPUs (AMD EPYC).", "PBEsol relaxation of whole layers from a shifted start, with no symmetry, in the DFT code, 4 runs (9 to 11 atoms): 58 to 172 s each on 8 vCPUs (AMD EPYC).", "rev-vdW-DF2 relaxation of a bulk metal in the DFT code, 2 runs (1 atoms): 9 to 11 s each on 8 vCPUs (AMD EPYC).", "rev-vdW-DF2 relaxation of a clean slab (8 atoms): 33 s on 16 vCPUs (AMD EPYC).", "rev-vdW-DF2 relaxation of whole layers, with the search for lower states, in the DFT code, 4 runs (9 to 11 atoms): 177 to 460 s each on 8 vCPUs (AMD EPYC).", "rev-vdW-DF2 relaxation of whole layers from a shifted start, with no symmetry, in the DFT code, 4 runs (9 to 11 atoms): 51 to 180 s each on 8 vCPUs (AMD EPYC).", "RPBE relaxation of a bulk metal in the DFT code, 2 runs (1 atoms): 8 to 10 s each on 8 vCPUs (AMD EPYC).", "RPBE relaxation of a clean slab (8 atoms): 33 s on 16 vCPUs (AMD EPYC).", "RPBE relaxation of whole layers, with the search for lower states, in the DFT code, 4 runs (9 to 11 atoms): 201 to 613 s each on 8 vCPUs (AMD EPYC).", "RPBE relaxation of whole layers from a shifted start, with no symmetry, in the DFT code, 4 runs (9 to 11 atoms): 59 to 205 s each on 8 vCPUs (AMD EPYC).", "r²SCAN+rVV10 single point of a clean slab, with the search for lower states, in the DFT code (8 atoms): 460 s on 16 vCPUs (AMD EPYC).", "r²SCAN+rVV10 states of a free atom in the DFT code (1 atoms): 323 s on 8 vCPUs (AMD EPYC).", "PBEsol single point of a clean slab, with the search for lower states, in the DFT code (8 atoms): 38 s on 16 vCPUs (AMD EPYC).", "PBEsol states of a free atom in the DFT code (1 atoms): 16 s on 8 vCPUs (AMD EPYC).", "rev-vdW-DF2 single point of a clean slab, with the search for lower states, in the DFT code (8 atoms): 41 s on 16 vCPUs (AMD EPYC).", "rev-vdW-DF2 states of a free atom in the DFT code (1 atoms): 41 s on 8 vCPUs (AMD EPYC).", "RPBE single point of a clean slab, with the search for lower states, in the DFT code (8 atoms): 55 s on 16 vCPUs (AMD EPYC).", "RPBE states of a free atom in the DFT code (1 atoms): 24 s on 8 vCPUs (AMD EPYC)."]}